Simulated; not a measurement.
{"reaction": "MoOCl4 + SiH2Cl2 → MoO(SiHCl2)Cl3 + HCl", "what": "Silylation in the gas: the SiHCl2 of SiH2Cl2 takes the place of Cl on Mo, and that leaves with its H.", "about": "One reaction of two uncharged molecules in the gas. The first is a precursor for atomic layer or chemical vapour deposition, a fragment of one or the product of its earlier exchanges, and the other a co-reactant, etchant, by-product or radical that it may meet. Such reactions run where doses overlap, and are only analogues of those on a surface. The reaction was listed by rule, so the same pair may react faster in another way, and its molecules may never have been made. Each is taken as a monomer, though some, such as BH3 and many of Al's, dimerise. Formulas show which atoms are joined, and no multiple bonds.", "method": {"program": "PySCF 2.15.1, in Gaussian basis sets with density fitting. Elements beyond Kr have scalar-relativistic core potentials, and lighter ones no relativity.", "search": "The learned potential OrbMol-v2 searched each molecule's shapes, conformers and spins. It sought the path from random guesses with the bonds half made, and by drawing the free molecules together, and followed each saddle down on both sides. Isomers of one complex are taken to interconvert freely.", "structures": "The lowest few forms of each molecule and the lowest path's saddles were relaxed in ωB97X-D3(BJ), in def2-TZVP with def2-SVP on C and H. So were that path's intermediates, and the reactants' complex and the deepest one where the potential binds them by over 34 kJ/mol, in one whole spin. That functional also gave the harmonic vibrations (by finite differences), the dipoles, the Mayer bond orders and the Hirshfeld charges, whose free atoms are spherical, spin-restricted Hartree–Fock ones. A structure that is marked as repeated is ωB97X-V's instead, as are its vibrations.", "energies": "Single points on those structures in def2-TZVPD, with no counterpoise correction. ωB97M-V is the main method, and each molecule has the spin that is lowest in it. Open shells are unrestricted, and so is a singlet saddle, pair's complex or molecule with a partly filled d shell, where ωB97X-D3(BJ) finds that lower. Those states were tested for stability only in that functional, from which the others start. The d⁰ molecules of Cr, Ru and Os were tested too, unless a doubt says otherwise, but are taken as open shells only where all four functionals prefer that by 8 kJ/mol or more, since exact exchange favours it. Other singlet molecules are restricted and untested. r²SCAN has no exact exchange, and usually puts barriers too low. Spin–orbit coupling is left out, but for the levels of free O, OH and halogen atoms, which are from separate first-order PBE0 runs in our DFT code.", "CCSD(T)": "On restricted Hartree–Fock orbitals with a frozen core, in def2-TZVPP, plus MP2's change on going to def2-QZVPP. It isn't extrapolated to a complete basis. Transition metals' outer s and p shells, and the d shells of Ga to Br and In to I, are correlated in these valence bases with no counterpoise correction, which overbinds their saddles and complexes (by up to 26 kJ/mol, or 39%, in a few tests in MP2).", "thermal_terms": "Ideal gases at 1 bar, of rigid rotors with unscaled harmonic vibrations, each in one conformer. The entropy of modes under about 100 cm⁻¹ is damped by Grimme's formula. All the methods share these terms.", "rates": "Transition-state theory from the free reactants over each saddle, with Eckart's tunnelling. That is in series with their meeting, as hard spheres 5 Å across, and with the products' parting, by detailed balance with such a meeting (or for a single product, with its falling apart at kT/h). They're forward rates, in the limit of high pressure, with any complex in a steady state. An error of 10 kJ/mol changes one eightfold at 300 °C. The shared entropies' error can be tenfold too, and isn't in the spread."}, "known_errors": ["Against measurements on small molecules, ωB97M-V missed three of our five marks. Its reaction enthalpies are off by 7 kJ/mol on average (8%) in 27 cases with no transition metal, which passed, and by 20 (24%) in 14 with one, which missed. Its 16 rates of abstraction are off threefold on average, which passed. Its 12 other rates are off twentyfold, and their changes between like cases by 106%, which missed. The worst are its only two of transition metals: Ti(NMe2)4 with NH3 is ten million times too slow, for no known reason, and Fe(CO)4 with H2, which changes spin, 20,000 times too fast. Its 20 activation energies are off by 7 kJ/mol (42%), which missed. In that order CCSD(T), which lacks that Ti case, is off by 6%, 16%, elevenfold, eightfold and 21%. Four more cases have no calculated rate. Nearly all the rates are of silanes and germanes, and none is of Mo, W, Ru, Rh or Ir, nor of an exchange between centres, a silylation, an addition to an oxo or a transfer of O.", "In 47 random cases with a rate, most of them small, a separate search from other random starts gave one over ten times higher in 1 (2%), by 300,000 times, and over ten times lower in 2.", "DFT refines only the potential's lowest saddle for a stage, unless that fails. "], "molecules": {"MoOCl4": {"spin": "singlet", "reacting_bonds": ["Mo–Cl 2.27 Å, order 1.09"], "charges_e": ["Mo +0.82"], "dipole_D": 0.01, "symmetry_number": 4}, "SiH2Cl2": {"spin": "singlet", "reacting_bonds": ["H–Si 1.47 Å, order 0.94"], "dipole_D": 1.23, "symmetry_number": 2}, "MoO(SiHCl2)Cl3": {"spin": "singlet", "reacting_bonds": ["Mo–Si 2.55 Å, order 0.83"], "charges_e": ["Mo +0.69"], "dipole_D": 0.39, "symmetry_number": 1}, "HCl": {"spin": "singlet", "reacting_bonds": ["H–Cl 1.28 Å, order 0.99"], "dipole_D": 1.26, "symmetry_number": 1}}, "reaction_enthalpy_at_298_K_kJ_mol": {"ωB97M-V": 12.7, "PW6B95-D3(BJ)": 23.0, "PBE0-D3(BJ)": 21.0, "r²SCAN-D4": 48.3, "CCSD(T)": 22.5, "range": "35.6 kJ/mol, 140% of their mean size", "signs": "agree"}, "of_which_zero_point_kJ_mol": -4.6, "reaction_entropy_at_298_K_J_mol_K": -8.6, "ωB97M-V_reaction_free_energy_at_1_bar_kJ_mol": {"100 °C": 16.6, "200 °C": 18.2, "300 °C": 19.8, "400 °C": 21.4}, "paths": [{"whole_spin": "singlet", "tries": 192, "path": "The lowest found. A lower one may exist.", "stages": [{"repeated": "So it was repeated in ωB97X-V, which gave any structure and vibrations here. ", "saddle_between": "the reactants' complex and the products' complex, by descents in DFT", "imaginary_mode_cm-1": "949i", "enthalpy_over_the_free_reactants_at_298_K_kJ_mol": {"ωB97M-V": 132.6, "PW6B95-D3(BJ)": 121.8, "PBE0-D3(BJ)": 113.0, "r²SCAN-D4": 119.6, "CCSD(T)": 126.3, "range": "19.6 kJ/mol, 16% of their mean size", "signs": "agree"}, "of_which_zero_point_kJ_mol": -5.5, "entropy_at_298_K_J_mol_K": -157.1, "parting": ["Mo–Cl 2.66 Å, order 0.58", "H–Si 1.76 Å, order 0.33"], "forming": ["Mo–Si 2.89 Å, order 0.50", "H–Cl 1.68 Å, order 0.33"], "other_bonds_between_the_two": ["Mo–H 1.95 Å, order 0.24"], "charge_on_the_first_reactants_atoms_e": -0.06, "structure_Å": "Mo 0.00 0.00 0.00; Cl -1.96 -1.09 1.43; Cl 0.55 1.08 1.87; Cl -1.67 1.30 -0.81; Cl 1.04 -2.01 0.36; O 1.09 0.49 -1.13; Cl -3.01 -1.28 -2.62; Si -1.26 -1.88 -1.80; H -1.48 -1.26 -0.16; H -0.15 -1.68 -2.75; Cl -1.41 -3.82 -1.25"}]}], "rates": {"°C": [100, 200, 300, 400], "log10_rate_constant_cm3_per_molecule_and_s": {"ωB97M-V": [-33.0, -29.1, -26.5, -24.6], "PW6B95-D3(BJ)": [-31.5, -27.9, -25.5, -23.8], "PBE0-D3(BJ)": [-30.3, -26.9, -24.7, -23.1], "r²SCAN-D4": [-31.2, -27.7, -25.3, -23.6], "CCSD(T)": [-32.1, -28.4, -25.9, -24.1], "range": [2.7, 2.2, 1.8, 1.5]}, "ωB97M-V_log10_chance_per_collision": [-23.4, -19.6, -17.0, -15.2], "ωB97M-V_limited_at_300_°C_by": "a saddle", "ωB97M-V_tunnelling_factor_at_the_highest_saddle": [1.9, 1.5, 1.3, 1.2]}, "run_times": ["search over shapes, conformers and spins, with the learned potential OrbMol-v2, 4 runs (2 to 9 atoms): 10 to 34 s each on 4 vCPUs (AMD EPYC, Intel Xeon).", "ωB97X-D3(BJ) relaxations and vibrations, and single points in four functionals, in PySCF (6 atoms): 326 s on 8 vCPUs (AMD EPYC).", "ωB97X-D3(BJ) relaxations and vibrations, and single points in four functionals, in PySCF, 2 runs (2 to 5 atoms): 8 to 66 s each on 4 vCPUs (AMD EPYC).", "ωB97X-D3(BJ) relaxations and vibrations, and single points in four functionals, in PySCF (9 atoms): 609 s on 16 vCPUs (AMD EPYC).", "search for a reaction's path, with the learned potential OrbMol-v2, 2 runs (11 atoms): 278 to 462 s each on 16 vCPUs (AMD EPYC).", "ωB97X-D3(BJ) saddle search and vibrations, and single points in four functionals, in PySCF (11 atoms): 3,411 s on 16 vCPUs (AMD EPYC).", "ωB97X-V saddle search and vibrations, and single points in four functionals, in PySCF (11 atoms): 2,976 s on 32 vCPUs (Intel Xeon).", "CCSD(T) in a triple-zeta basis, and MP2 in that and a quadruple-zeta one, in PySCF (11 atoms): 3,109 s on 32 vCPUs (Intel Xeon).", "CCSD(T) in a triple-zeta basis, and MP2 in that and a quadruple-zeta one, in PySCF (6 atoms): 504 s on 8 vCPUs (AMD EPYC).", "CCSD(T) in a triple-zeta basis, and MP2 in that and a quadruple-zeta one, in PySCF, 2 runs (2 to 5 atoms): 4 to 63 s each on 4 vCPUs (AMD EPYC).", "CCSD(T) in a triple-zeta basis, and MP2 in that and a quadruple-zeta one, in PySCF (9 atoms): 4,490 s on 16 vCPUs (AMD EPYC)."]}